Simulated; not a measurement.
{"series": "Adsorption of CH4 on β-Si₃N₄(0001)", "what_changes": "how the surface is ended", "about": "These values are gathered from the members' own records, and the series may have further members that aren't given here. A pair of members is compared in the methods that have both. The methods disagree on it if two put it in opposite orders, each by more than any stated margin, and it's otherwise too close to tell if one is within that margin. Signs are counted likewise. A percentage is null where the mean size is within the margin. Agreement between methods doesn't show that they're right.", "quantities": [{"quantity": "adsorption energy, in eV", "methods_and_checks": ["Plane-wave PAW DFT, with one adsorbate in a periodic slab's cell. A learned potential proposed the poses, r²SCAN+rVV10 relaxed the best, and the other functionals took its lowest structure, which they relaxed again on metals and left as it was elsewhere, so another form may be lower in them. Each value is for the lowest structure found in which the adsorbate stays whole, counted from the clean slab and the free adsorbate, and is negative for binding. A member that reacted in every start, or in effect in its lowest structure, is missing. Reactions weren't searched for and no barrier was calculated, so a member with no remark on a lower product may be only metastable too. Members can also differ in their cell, as each one's coverage shows, and unlike surfaces in their slab's thickness and in how fully they're ended."], "members": [{"member": "bare β-Si₃N₄(0001)", "note": "0.7 per nm²; C partly bonded to the surface's Si at 2.33 Å; counted from a metastable form of the clean slab; the search also met a lower product of a reaction, at -1.89 eV in r²SCAN+rVV10; its class is unchecked against measurements", "r²SCAN+rVV10": -0.4, "rev-vdW-DF2": -0.29, "RPBE-D3": -0.25, "HSE06-D3": -0.45, "ωB97M-V": -0.41}, {"member": "β-Si₃N₄(0001) with 6.0 Cl and 6.0 NH per nm²", "note": "0.7 per nm²; no bond to the surface; its class is unchecked against measurements", "r²SCAN+rVV10": -0.11, "rev-vdW-DF2": -0.11, "RPBE-D3": -0.13, "HSE06-D3": -0.13, "ωB97M-V": -0.12}, {"member": "β-Si₃N₄(0001) with 6.0 F and 6.0 NH per nm²", "note": "0.7 per nm²; no bond to the surface; its class is unchecked against measurements", "r²SCAN+rVV10": -0.19, "rev-vdW-DF2": -0.14, "RPBE-D3": -0.18, "HSE06-D3": -0.18, "ωB97M-V": -0.19}, {"member": "β-Si₃N₄(0001) with 6.0 Si–H and 6.0 NH per nm²", "note": "0.7 per nm²; no bond to the surface; its class is unchecked against measurements", "r²SCAN+rVV10": -0.17, "rev-vdW-DF2": -0.15, "RPBE-D3": -0.2, "HSE06-D3": -0.2, "ωB97M-V": -0.2}, {"member": "β-Si₃N₄(0001) with 6.0 NH₂ and 6.0 NH per nm²", "note": "0.7 per nm²; no bond to the surface; its class is unchecked against measurements", "r²SCAN+rVV10": -0.15, "rev-vdW-DF2": -0.12, "RPBE-D3": -0.15, "HSE06-D3": -0.16, "ωB97M-V": -0.15}, {"member": "β-Si₃N₄(0001) with 6.0 OH and 6.0 NH per nm²", "note": "0.7 per nm²; no bond to the surface; counted from a metastable form of the clean slab; its class is unchecked against measurements", "r²SCAN+rVV10": -0.17, "rev-vdW-DF2": -0.12, "RPBE-D3": -0.16, "HSE06-D3": -0.15, "ωB97M-V": -0.18}], "agreement": {"margin": 0.05, "all methods": {"on_each_member's_sign": {"agree": 6, "disagree": 0}, "on_each_pair's_order": {"agree": 4, "disagree": 0, "too_close_to_tell": 11}}, "rev-vdW-DF2 against r²SCAN+rVV10": {"on_each_member's_sign": {"agree": 6, "disagree": 0}, "on_each_pair's_order": {"agree": 5, "disagree": 0, "too_close_to_tell": 10}, "mean_difference": 0.0433, "mean_absolute_difference_as_percent_of_the_mean_size": 21.8, "mean_absolute_difference_in_changes_between_members_as_percent_of_their_mean_size": 42.0}, "RPBE-D3 against r²SCAN+rVV10": {"on_each_member's_sign": {"agree": 6, "disagree": 0}, "on_each_pair's_order": {"agree": 5, "disagree": 0, "too_close_to_tell": 10}, "mean_difference": 0.02, "mean_absolute_difference_as_percent_of_the_mean_size": 18.5, "mean_absolute_difference_in_changes_between_members_as_percent_of_their_mean_size": 63.7}, "HSE06-D3 against r²SCAN+rVV10": {"on_each_member's_sign": {"agree": 6, "disagree": 0}, "on_each_pair's_order": {"agree": 6, "disagree": 0, "too_close_to_tell": 9}, "mean_difference": -0.0133, "mean_absolute_difference_as_percent_of_the_mean_size": 11.8, "mean_absolute_difference_in_changes_between_members_as_percent_of_their_mean_size": 30.6}, "ωB97M-V against r²SCAN+rVV10": {"on_each_member's_sign": {"agree": 6, "disagree": 0}, "on_each_pair's_order": {"agree": 8, "disagree": 0, "too_close_to_tell": 7}, "mean_difference": -0.01, "mean_absolute_difference_as_percent_of_the_mean_size": 5.0, "mean_absolute_difference_in_changes_between_members_as_percent_of_their_mean_size": 11.5}}}]}